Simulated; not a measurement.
{"series": "The (001) films of Mo2N (fcc metal with ordered N in half of its octahedral holes)", "what_changes": "the thickness", "about": "These values are gathered from the members' own records, and the series may have further members that aren't given here. A pair of members is compared in the methods that have both. The methods disagree on it if two put it in opposite orders, each by more than any stated margin, and it's otherwise too close to tell if one is within that margin. Signs are counted likewise. A percentage is null where the mean size is within the margin. Agreement between methods doesn't show that they're right.", "quantities": [{"quantity": "the ballistic conductance per area along [010], in 1/(fΩ m²)", "methods_and_checks": ["Plane-wave DFT in VASP, for perfect, free-standing cuts through the crystal, relaxed in r²SCAN in their shortest repeat, and scaled to each other method's lattice. PBEsol+SOC has spin–orbit coupling. Sizes are nominal. The ballistic conductance counts the open channels at 300 K, and isn't a resistivity. It hasn't been checked against measurements."], "members": [{"member": "0.40 nm, of Mo4N2", "r²SCAN": 0.925, "PBEsol": 1.01, "RPBE": 0.942, "PBEsol+SOC": 1.01}, {"member": "0.79 nm, of Mo8N4", "r²SCAN": 0.705, "PBEsol": 0.699, "RPBE": 0.683, "PBEsol+SOC": 0.692}, {"member": "1.19 nm, of Mo12N6", "r²SCAN": 0.644, "PBEsol": 0.698, "RPBE": 0.666, "PBEsol+SOC": 0.681}], "agreement": {"margin": 0.03, "all methods": {"on_each_member's_sign": {"agree": 3, "disagree": 0}, "on_each_pair's_order": {"agree": 2, "disagree": 0, "too_close_to_tell": 1}}, "PBEsol against r²SCAN": {"on_each_member's_sign": {"agree": 3, "disagree": 0}, "on_each_pair's_order": {"agree": 2, "disagree": 0, "too_close_to_tell": 1}, "mean_difference": 0.0443, "mean_absolute_difference_as_percent_of_the_mean_size": 6.4, "mean_absolute_difference_in_changes_between_members_as_percent_of_their_mean_size": 32.4}, "RPBE against r²SCAN": {"on_each_member's_sign": {"agree": 3, "disagree": 0}, "on_each_pair's_order": {"agree": 2, "disagree": 0, "too_close_to_tell": 1}, "mean_difference": 0.00567, "mean_absolute_difference_as_percent_of_the_mean_size": 2.7, "mean_absolute_difference_in_changes_between_members_as_percent_of_their_mean_size": 15.7}, "PBEsol+SOC against r²SCAN": {"on_each_member's_sign": {"agree": 3, "disagree": 0}, "on_each_pair's_order": {"agree": 2, "disagree": 0, "too_close_to_tell": 1}, "mean_difference": 0.0363, "mean_absolute_difference_as_percent_of_the_mean_size": 5.9, "mean_absolute_difference_in_changes_between_members_as_percent_of_their_mean_size": 34.9}}}, {"quantity": "the ballistic conductance per area along [100], in 1/(fΩ m²)", "methods_and_checks": ["Plane-wave DFT in VASP, for perfect, free-standing cuts through the crystal, relaxed in r²SCAN in their shortest repeat, and scaled to each other method's lattice. PBEsol+SOC has spin–orbit coupling. Sizes are nominal. The ballistic conductance counts the open channels at 300 K, and isn't a resistivity. It hasn't been checked against measurements."], "members": [{"member": "0.40 nm, of Mo4N2", "r²SCAN": 0.377, "PBEsol": 0.389, "RPBE": 0.368, "PBEsol+SOC": 0.383}, {"member": "0.79 nm, of Mo8N4", "r²SCAN": 0.374, "PBEsol": 0.374, "RPBE": 0.366, "PBEsol+SOC": 0.342}, {"member": "1.19 nm, of Mo12N6", "r²SCAN": 0.408, "PBEsol": 0.427, "RPBE": 0.405, "PBEsol+SOC": 0.415}], "agreement": {"margin": 0.03, "all methods": {"on_each_member's_sign": {"agree": 3, "disagree": 0}, "on_each_pair's_order": {"agree": 2, "disagree": 0, "too_close_to_tell": 1}}, "PBEsol against r²SCAN": {"on_each_member's_sign": {"agree": 3, "disagree": 0}, "on_each_pair's_order": {"agree": 2, "disagree": 0, "too_close_to_tell": 1}, "mean_difference": 0.0103, "mean_absolute_difference_as_percent_of_the_mean_size": 2.7, "mean_absolute_difference_in_changes_between_members_as_percent_of_their_mean_size": null}, "RPBE against r²SCAN": {"on_each_member's_sign": {"agree": 3, "disagree": 0}, "on_each_pair's_order": {"agree": 2, "disagree": 0, "too_close_to_tell": 1}, "mean_difference": -0.00667, "mean_absolute_difference_as_percent_of_the_mean_size": 1.7, "mean_absolute_difference_in_changes_between_members_as_percent_of_their_mean_size": null}, "PBEsol+SOC against r²SCAN": {"on_each_member's_sign": {"agree": 3, "disagree": 0}, "on_each_pair's_order": {"agree": 2, "disagree": 0, "too_close_to_tell": 1}, "mean_difference": -0.00633, "mean_absolute_difference_as_percent_of_the_mean_size": 3.9, "mean_absolute_difference_in_changes_between_members_as_percent_of_their_mean_size": null}}}, {"quantity": "the excess energy over the bulk and any surplus element, for the nominal surface, as a mean of both faces, in J/m²", "methods_and_checks": ["Plane-wave DFT in VASP, for perfect, free-standing cuts through the crystal, relaxed in r²SCAN in their shortest repeat, and scaled to each other method's lattice. PBEsol+SOC has spin–orbit coupling. Sizes are nominal. The ballistic conductance counts the open channels at 300 K, and isn't a resistivity. It hasn't been checked against measurements."], "members": [{"member": "0.40 nm, of Mo4N2", "r²SCAN": 1.62, "PBEsol": 1.77, "RPBE": 1.25}, {"member": "0.79 nm, of Mo8N4", "r²SCAN": 1.78, "PBEsol": 1.93, "RPBE": 1.39}, {"member": "1.19 nm, of Mo12N6", "r²SCAN": 1.83, "PBEsol": 1.99, "RPBE": 1.43}], "agreement": {"margin": 0.03, "all methods": {"on_each_member's_sign": {"agree": 3, "disagree": 0}, "on_each_pair's_order": {"agree": 3, "disagree": 0}}, "PBEsol against r²SCAN": {"on_each_member's_sign": {"agree": 3, "disagree": 0}, "on_each_pair's_order": {"agree": 3, "disagree": 0}, "mean_difference": 0.153, "mean_absolute_difference_as_percent_of_the_mean_size": 8.8, "mean_absolute_difference_in_changes_between_members_as_percent_of_their_mean_size": 4.8}, "RPBE against r²SCAN": {"on_each_member's_sign": {"agree": 3, "disagree": 0}, "on_each_pair's_order": {"agree": 3, "disagree": 0}, "mean_difference": -0.387, "mean_absolute_difference_as_percent_of_the_mean_size": 22.2, "mean_absolute_difference_in_changes_between_members_as_percent_of_their_mean_size": 14.3}}}]}